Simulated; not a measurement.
{"formula": "Sc3Al4", "space_group": "Immm", "property": "plasma frequency and Fermi velocity", "method": {"name": "r²SCAN", "program": "The DFT code and BoltzTraP2 26.3.1", "known_error": "In our tests on 28 metals, its plasma frequencies missed the measured ones by 13% in the median and were mostly too high, most of all in the magnets Fe and FeSn, at 1.7 and 2.6 times the measured."}, "notes": ["BoltzTraP2 interpolated the bands from 282 irreducible k-points. The sums over the Fermi surface are at 300 K, without spin–orbit coupling. The plasma frequency is Drude's, unscreened. All electrons are taken to have one mean free path λ, which isn't calculated. Correlations that make electrons heavier are left out.", "These are the figures of the magnetic order that is given, and can change much with that order."], "caution": "The crystal's structure or ground state is in some doubt; see the notes after the results.", "structure": {"cell": {"a": 3.259, "b": 4.387, "c": 18.89}, "sites": [["Sc", "2a", 0, 0, 0], ["Sc", "4j", 0.5, 0, 0.3009], ["Al", "4i", 0, 0, 0.4323], ["Al", "4j", 0.5, 0, 0.1424]], "relaxed_in": "r²SCAN", "starting_structure": "a guess, made by putting other elements into a known structure and scaling its cell"}, "values": {"plasma_frequency_eV": 3.68, "rms_fermi_velocity_1e5_m_per_s": 4.43, "resistivity_times_mean_free_path_1e-16_ohm_m2": 17.6, "lowest_plasma_frequency_eV": 2.58, "highest_plasma_frequency_eV": 5.0, "resistivity_times_mean_free_path_along_best_axis_1e-16_ohm_m2": 10.2, "resistivity_times_mean_free_path_along_worst_axis_1e-16_ohm_m2": 33.2, "spin_polarisation_of_current_percent": 23}, "ground_state": {"method": "r²SCAN", "program": "dft", "energy_above_hull_meV_per_atom": 35, "magnetic_order": "ferromagnetic", "kind_of_order_is_decided_in_this_method": false}, "notes_on_the_results": {"notes": ["The plasma frequency is 5.00 eV along a, 3.02 along b and 2.58 along c, with a root mean square of 3.68.", "The resistivity times λ is 10.2 × 10⁻¹⁶ Ω m² along a, 23.4 along b and 33.2 along c, with a harmonic mean of 17.6.", "The mean plasma frequency is 2.88 eV for the majority spin and 2.29 eV for the minority spin, which add in squares. In these sums the two spins have 0.31 and 0.20 states per eV and atom, with root-mean-square velocities of 4.46 and 4.39 × 10⁵ m/s. With one relaxation time, the current's spin polarisation is 23%, in favour of the majority spin.", "The remaining notes are on the crystal's structure and ground state.", "The magnetic order is undecided, since the lowest states are too close to rank with confidence. DFT often gives a metal weak moments that the real one lacks, so this one's may not be real."]}, "run_times": {"this_property": ["r²SCAN single point with band energies, 3 runs (7 atoms, 720 k-points, spin-polarised): from 7 s (bands at 120 k-points) to 20 s (bands at 320 k-points) on 16 vCPUs (AMD EPYC), summing to 44 s.", "BoltzTraP2, band interpolation and Boltzmann transport, 2 runs (7 atoms, 13 bands): 6 s (120 irreducible k-points) and 7 s (282 irreducible k-points) on 4 vCPUs (AMD EPYC).", "Together these used 13 vCPU-minutes."]}}